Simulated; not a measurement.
{"formula": "GdO2", "space_group": "C2/m", "property": "phonon spectrum", "method": {"name": "harmonic phonons by finite displacements in r²SCAN", "program": "The DFT code for the forces and phonopy 4.13 for the interpolation, with our own scripts for the force constants and sums", "known_error": "In our tests of r²SCAN on magnetic insulators, mostly with a U, the highest optical frequency at Γ, without any longitudinal shift, was typically 1% from the measured one and at worst 35% (17 crystals), and the entropy, which lacks the spins' part, up to 22% too low (4)."}, "notes": ["The force constants are from frozen waves at 14 distinct wavevectors, on a superlattice that is at least 14 Å across.", "The LO–TO splitting is from Born charges and ε∞ found by perturbation theory with PBEsol, on the crystal as relaxed in PBEsol, so the longitudinal modes and the highest frequency are less sure than the rest.", "The sums over the modes are given whether or not the crystal survives to each temperature, and leave out anharmonicity, thermal expansion and the spins' part.", "An instability between the calculated wavevectors could be missed, as could a weak one to a uniform strain.", "The Debye temperature is that of a Debye spectrum with the same mean frequency, and can lie far from the usual one, which rests on the sound waves.", "The dispersion's lines are in the reciprocal axes of the conventional cell, and run from Γ up to the wave that doubles the primitive cell. A point with * is interpolated, which is least sure for the lowest branches, and can make a real mode imaginary. At ζ = 0 the longitudinal modes have their shift for that direction.", "Wavevectors q are in the reciprocal axes of the conventional cell.", "The remaining notes are on the crystal's structure and ground state.", "The gap in r²SCAN is typically 20 to 30% too narrow, by our tests.", "r²SCAN can choose the wrong magnetic order, or give one to a crystal that really has none."], "values": {"has_imaginary_modes": false, "highest_frequency_cm-1": 865, "optical_frequencies_at_gamma_cm-1": [99, 103, 197, 212, 242, 264, 313, 342, 393, 397, 429, 441, 445, 447, 865], "frequencies_at_zone_boundary_cm-1": {"q = (0, 0, 1/2)": [58, 61, 89, 90, 121, 144, 214, 243, 313, 337, 399, 405, 406, 431, 438, 440, 525, 864], "q = (1/2, 1/2, 0)": [76, 123, 128, 135, 182, 199, 220, 268, 285, 299, 323, 347, 377, 384, 431, 512, 536, 862], "q = (1/2, 1/2, 1/2)": [87, 102, 115, 123, 189, 218, 218, 253, 296, 301, 347, 350, 355, 380, 435, 505, 540, 862], "q = (1, 0, 0)": [97, 109, 133, 135, 186, 189, 207, 295, 309, 315, 338, 349, 362, 378, 435, 496, 525, 861], "q = (1, 0, 1/2)": [104, 112, 121, 126, 182, 201, 234, 274, 290, 320, 332, 349, 364, 378, 437, 495, 531, 860]}, "dispersion_cm-1": {"(ζ, 0, 0)": {"ζ = 0": [0, 0, 0, 99, 103, 197, 242, 254, 293, 313, 342, 393, 429, 441, 445, 447, 538, 865], "ζ = 1/4*": [38, 42, 61, 106, 117, 192, 248, 251, 292, 317, 339, 390, 392, 435, 439, 478, 539, 864], "ζ = 1/2": [71, 76, 114, 117, 150, 180, 235, 265, 302, 317, 330, 363, 380, 414, 438, 497, 538, 863], "ζ = 3/4*": [91, 98, 129, 138, 173, 182, 215, 285, 308, 318, 325, 355, 367, 389, 438, 499, 530, 862], "ζ = 1": [97, 109, 133, 135, 186, 189, 207, 295, 309, 315, 338, 349, 362, 378, 435, 496, 525, 861]}, "(0, ζ, 0)": {"ζ = 0": [0, 0, 0, 99, 103, 197, 212, 264, 303, 313, 342, 397, 429, 441, 445, 447, 544, 865], "ζ = 1/4*": [58, 67, 105, 116, 141, 185, 217, 263, 274, 318, 333, 372, 394, 424, 430, 505, 542, 864], "ζ = 1/2": [104, 113, 129, 161, 176, 176, 220, 236, 281, 328, 339, 343, 365, 387, 442, 520, 520, 862], "ζ = 3/4*": [117, 120, 132, 163, 176, 180, 214, 267, 299, 329, 329, 350, 352, 368, 447, 512, 515, 862], "ζ = 1": [97, 109, 133, 135, 186, 189, 207, 295, 309, 315, 338, 349, 362, 378, 435, 496, 525, 861]}, "(0, 0, ζ)": {"ζ = 0": [0, 0, 0, 99, 103, 197, 212, 242, 313, 342, 393, 394, 406, 429, 441, 445, 512, 865], "ζ = 1/8*": [19, 21, 35, 99, 102, 192, 213, 242, 312, 341, 394, 396, 405, 431, 441, 444, 514, 865], "ζ = 1/4*": [37, 40, 68, 97, 99, 179, 214, 242, 312, 339, 396, 399, 404, 434, 440, 441, 519, 865], "ζ = 3/8*": [52, 55, 90, 94, 102, 160, 214, 243, 313, 337, 398, 402, 405, 433, 439, 439, 523, 864], "ζ = 1/2": [58, 61, 89, 90, 121, 144, 214, 243, 313, 337, 399, 405, 406, 431, 438, 440, 525, 864]}}, "density_of_states": {"bin_width_cm-1": 50, "percent_of_modes": [1, 7, 14, 10, 7, 9, 13, 13, 8, 1, 10, 0, 0, 0, 0, 0, 0, 6]}, "mean_frequency_cm-1": 315, "mean_frequency_by_element_cm-1": {"Gd": 142, "O": 401}, "debye_temperature_of_the_mean_frequency_K": 604, "widest_gap_cm-1": 309, "branch_groups": [{"branches": 17, "range_cm-1": [0, 551], "kinetic_energy_percent": {"O": 65, "Gd": 35}}, {"branches": 1, "range_cm-1": [860, 865], "kinetic_energy_percent": {"O": 100}}], "zero_point_energy_meV_per_atom": 58.5, "vibrational_free_energy_meV_per_atom": {"50 K": 58, "100 K": 56, "200 K": 46, "298 K": 27, "600 K": -68, "1000 K": -251}, "vibrational_entropy_J_per_K_mol_atoms": {"50 K": 1.5, "100 K": 5.7, "200 K": 14.6, "298 K": 22.0, "600 K": 37.4, "1000 K": 49.7}, "isochoric_heat_capacity_J_per_K_mol_atoms": {"50 K": 3.4, "100 K": 9.1, "200 K": 16.7, "298 K": 20.2, "600 K": 23.5, "1000 K": 24.4}, "isochoric_specific_heat_at_298_K_J_per_g_K": 0.32, "mean_on_site_force_constant_N_per_m": {"Gd": 230, "O": 179}, "rms_displacement_along_one_axis_at_298_K_Å": {"Gd": 0.065, "O": 0.08}, "rms_displacement_along_one_axis_at_0_K_Å": {"Gd": 0.03, "O": 0.056}, "rms_displacement_by_axis_at_298_K_Å": {"Gd": {"a": 0.067, "b": 0.064, "c": 0.064}, "O": {"a": 0.08, "b": 0.08, "c": 0.08}}}, "structure": {"cell": {"a": 6.587, "b": 3.901, "c": 6.342, "beta": 97.88}, "sites": [["Gd", "4i", 0.1968, 0, 0.2301], ["O", "4i", 0.1507, 0, 0.8576], ["O", "4i", 0.4182, 0, 0.5698]], "relaxed_in": "r²SCAN", "starting_structure": "a guess, made by putting other elements into another crystal's structure, and relaxing or resizing it with learned potentials"}, "ground_state": {"method": "r²SCAN", "program": "dft", "energy_above_hull_meV_per_atom": 0, "magnetic_order": "antiferromagnetic"}, "notes_on_the_results": {"notes": ["The optical frequencies at Γ are without the shift of the longitudinal modes, which takes none above the highest.", "The zone's boundary is listed only where a wave doubles the cell. The softest mode there has 90% of its kinetic energy on Gd, and moves the atoms mostly along b. Gd moves furthest.", "The forces are those of its calculated antiferromagnetic order at 0 K."]}, "run_times": {"this_property": ["r²SCAN single point, 49 runs (spin-polarised): from 13 s (6 atoms, 128 k-points) to 39 s (12 atoms, 64 k-points) on 4 vCPUs (AMD EPYC), summing to 25 min.", "r²SCAN single point, 58 runs (24 atoms, 32 k-points, spin-polarised): 18 to 39 s each on 16 vCPUs (AMD EPYC), summing to 25 min.", "PBEsol single point, 2 runs (6 atoms, spin-polarised): 7 s (108 k-points) and 13 s (500 k-points) on 4 vCPUs (AMD EPYC).", "PBEsol relaxation (6 atoms, 108 k-points, spin-polarised, 7 steps): 16 s on 4 vCPUs (AMD EPYC).", "PBEsol single point with band energies, 3 runs (6 atoms, 500 k-points, spin-polarised): from 12 s (bands at 33 k-points) to 24 s (bands at 219 k-points) on 4 vCPUs (AMD EPYC), summing to 48 s.", "PBEsol DFPT permittivity and Born charges with their ground state (6 atoms, 108 k-points, spin-polarised): 35 s on 16 vCPUs (AMD EPYC).", "phonopy, phonon spectrum and thermal properties from given force constants (6 atoms): 2 s on 4 vCPUs (AMD EPYC).", "phonopy, phonon density of states from given force constants (6 atoms): 2 s on 4 vCPUs (AMD EPYC).", "phonopy, phonon dispersion from given force constants (6 atoms): 2 s on 4 vCPUs (AMD EPYC).", "Together these used 8.6 vCPU-hours."]}}